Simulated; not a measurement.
{"formula": "Mn2Pd8S", "space_group": "P4/mmm", "property": "magnetic ground state among collinear orders", "method": {"name": "r²SCAN", "program": "dft", "known_error": "On metals of V to Ni other than oxides and halides in our tests, it told rightly whether a magnet has a net moment or is an antiferromagnet in 82 of 96, made strong magnets' net moments 14% too large on average, and gave moments to 13 of 22 that have no magnetic order. Its competing phases and elements may have used any of our builds. Put on one zero, their energies agreed within 0.13 meV per atom in nine of ten, but about one magnetic run in fifty ended in another state."}, "notes": ["The moments are spins alone, and a site's is that within a sphere whose radius is about 0.4 of its atom's shortest bond.", "A label such as Pd1 counts that element's sites, in the structure's order.", "The polarisation is averaged over about 0.1 eV.", "Moments that are too large can reverse the polarisation's sign, as they do in iron.", "In our tests r²SCAN made most magnetic metals' net moments too large, a few by over half. A weak moment can be several times too large, and even a large one may not be real."], "caution": "Some of these results are doubtful; see the notes after them.", "values": {"magnetic_order": "ferromagnetic", "kind_of_order_is_decided_in_this_method": true, "net_moment_μB_per_formula_unit": 9.12, "magnetisation_T": 0.64, "site_moments_μB": {"Mn": 4.2, "Pd1": 0.12, "Pd2": 0.11, "Pd3": 0.06}, "spin_polarisation_at_fermi_level_percent": 2, "list_of_orders": [{"order": "parallel spins", "energy_meV_per_magnetic_atom": 0}, {"order": "spins opposed in none of the Mn–Mn pairs at 3.82 Å, none at 3.92 Å and all at 6.94 Å", "energy_meV_per_magnetic_atom": 5.6}, {"order": "spins opposed in none of the Mn–Mn pairs at 3.82 Å, 1/4 at 3.92 Å and none at 6.94 Å", "energy_meV_per_magnetic_atom": 20}, {"order": "spins opposed in all of the Mn–Mn pairs at 3.82 Å, none at 3.92 Å and all at 6.94 Å", "energy_meV_per_magnetic_atom": 24}]}, "structure": {"cell": {"a": 3.922, "c": 10.745}, "sites": [["Mn", "2g", 0, 0, 0.3227], ["Pd", "2e", 0, 0.5, 0.5], ["Pd", "2h", 0.5, 0.5, 0.318], ["Pd", "4i", 0, 0.5, 0.1362], ["S", "1c", 0.5, 0.5, 0]], "relaxed_in": "r²SCAN", "starting_structure": "a guess, made by putting other elements into another crystal's structure, and relaxing or resizing it with learned potentials"}, "ground_state": {"method": "r²SCAN", "program": "dft", "energy_above_hull_meV_per_atom": 1}, "notes_on_the_results": {"notes": ["By their coarse meshes of k-points, the list's energies can be several meV off.", "This is the lowest state found from 13 collinear starts. The list's distances and energies, per Mn, are from rougher runs with fewer k-points, on the structure relaxed from parallel spins. With the two compared states relaxed and with the full k-points, the best other state lies 4.8 meV per Mn higher. The list leaves out further states, from +29 up."]}}